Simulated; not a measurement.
{"formula": "Ca3WN3", "space_group": "P6_3/m", "property": "magnetic ground state among collinear orders", "method": {"name": "r²SCAN", "program": "dft", "known_error": "On metals with no moment on V to Ni or in an f shell in our tests, it told rightly whether a magnet has a net moment or is an antiferromagnet in 4 of 7, gave moments to 7 of 18 that have no magnetic order, and made weak magnets' moments several times too large. Its competing phases and elements may have used any of our builds. Put on one zero, their energies agreed within 0.13 meV per atom in nine of ten, but about one magnetic run in fifty ended in another state."}, "notes": ["The moments are spins alone, and a site's is that within a sphere whose radius is about 0.4 of its atom's shortest bond.", "The values with spin–orbit coupling rest on a further run, with no atom moved and the spins started along c. All the others leave it out.", "The polarisation is averaged over about 0.1 eV.", "r²SCAN can give a metal moments that are too large, or that the real one lacks, and can choose the wrong order."], "caution": "Some of these results are doubtful; see the notes after them.", "values": {"magnetic_order": "ferromagnetic", "kind_of_order_is_decided_in_this_method": false, "net_moment_μB_per_formula_unit": 0.99, "magnetisation_T": 0.092, "site_moments_μB": {"Ca": 0.05, "W": 0.04}, "spin_polarisation_at_fermi_level_percent": 78, "with_spin_orbit": {"net_spin_moment_μB_per_formula_unit": 0.99}, "without_it_on_the_same_k_points": {"net_spin_moment_μB_per_formula_unit": 1.0}, "list_of_orders": [{"order": "parallel spins", "energy_meV_per_magnetic_atom": 0}, {"order": "parallel spins with another filling of the orbitals", "energy_meV_per_magnetic_atom": 8.4}, {"order": "no moments", "energy_meV_per_magnetic_atom": 119}]}, "structure": {"cell": {"a": 7.565, "c": 5.079}, "sites": [["Ca", "6h", 0.3432, 0.1218, 0.25], ["W", "2c", "1/3", "2/3", 0.25], ["N", "6h", 0.1391, 0.7487, 0.25]], "relaxed_in": "r²SCAN", "starting_structure": "a guess, made by putting other elements into another crystal's structure, and relaxing or resizing it with learned potentials"}, "ground_state": {"method": "r²SCAN", "program": "dft", "energy_above_hull_meV_per_atom": 73}, "notes_on_the_results": {"notes": ["A rougher run with slight opposed spins ended close enough in energy to parallel spins that those may not be the lowest, so the kind of order isn't decided.", "By their coarse meshes of k-points, the list's energies can be several meV off.", "Another structure of this formula, one built by analogy with a form of Ca₃CrN₃, in space group Cmcm, lies 51 meV per atom below the crystal.", "This is the lowest state found from seven collinear starts. The list's distances and energies, per W, are from rougher runs with fewer k-points, on the structure relaxed from parallel spins. With the two compared states relaxed and with the full k-points, the best other state lies 52 meV per W higher. Most of the moment lies outside the spheres of the atoms that count as magnetic, so these energies aren't couplings between those atoms' spins. One rougher run, whose opposed spins are slight within the atomic spheres, ended 5.8 meV per W above parallel spins, and isn't counted among the other states. So parallel spins may lead by less or not at all.", "The minority spin has a gap of 2.05 eV, with the Fermi level within 0.05 eV of its upper edge."]}}